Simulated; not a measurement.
{"formula": "LiBaLaS3", "space_group": "Pnma", "property": "orbital make-up of the electronic states", "method": {"name": "r²SCAN, with Löwdin's projections of the states", "program": "our DFT code", "known_error": "In our tests on 61 crystals, our DFT code and VASP agreed within 0.05 eV on a centre and 1 point on a share nine times in ten, but another choice of orbitals often changes a share by 10 to 60% of itself, and typically moves a centre by 0.1 eV, or by 0.3 for an early metal's d and 0.7 for a metal's p."}, "notes": ["Our DFT code projects the states on free atoms' orbitals, made orthogonal by Löwdin's method, and our own script averages over energy, so counts and shares are approximate.", "A shell's centre is the mean energy of the middle 80% of its filled states, over all its element's atoms, and its marks are the means around their 10% and 90% points. Its count includes its share of the bonds, so a formally empty shell has one too.", "Energies are from the valence-band top, and states are counted down to −12 eV, or −17 for Ba 5p, La 5d and S 3p. A shell may have gaps between its marks, so its centre is a mean and needn't be a level. Weight in a distant band can pull a mark far out, and the centre too.", "The shares of the highest filled and the lowest empty state are means over any states that are degenerate with them. Those within 0.3 eV can differ, since a flatter band nearby can outweigh that state.", "The rest of the states lies in shells that aren't named, such as most elements' outer s, or in no orbital, as between the atoms. Most metals' empty p shells aren't projected on, so their neighbours' counts and shares take in part of that weight.", "The empty d shell of Ba is projected on for the shares, and not for the counts.", "The d shells of Ba and La are wide enough to take in part of the neighbours' states, so their weight in the filled states can be too high.", "The f shell of La is empty in the free atom, so its count is mixed in from other states, and its weight in the filled states depends much on the projection.", "r²SCAN puts the empty f levels of La too low, so their share of the lowest empty states can be too high.", "These states are calculated without spin–orbit coupling, which would split Ba 5p.", "The remaining notes are on the crystal's structure and ground state.", "The gap in r²SCAN is typically 20 to 30% too narrow, by our tests."], "caution": "The crystal's structure or ground state is in some doubt; see the notes after the results.", "values": {"filled_shells": {"Ba 5p": {"electrons_per_atom": 6.0, "centre_eV": -11.95, "lower_mark_eV": -12.5, "upper_mark_eV": -10.7}, "La 5d": {"electrons_per_atom": 1.7, "centre_eV": null, "lower_mark_eV": null, "upper_mark_eV": -0.9}, "La 4f": {"electrons_per_atom": 0.2, "centre_eV": -1.03, "lower_mark_eV": -3.8, "upper_mark_eV": -0.4}, "S 3p": {"electrons_per_atom": 5.1, "centre_eV": -1.45, "lower_mark_eV": -2.5, "upper_mark_eV": -0.5}}, "shares_within_0.3_eV_of_the_valence_band_top_percent": {"S 3p": 90, "La 5d": 3, "La 4f": 2, "Ba 5d": 2, "the rest": 3}, "shares_within_0.3_eV_of_the_conduction_band_bottom_percent": {"La 5d": 43, "Ba 5d": 43, "S 3p": 5, "La 4f": 4, "the rest": 5}, "shares_of_the_highest_filled_state_percent": {"S 3p": 92, "La 4f": 3, "La 5d": 3, "the rest": 2}, "shares_of_the_lowest_empty_state_percent": {"Ba 5d": 48, "La 5d": 41, "S 3p": 3, "La 4f": 2, "the rest": 5}}, "structure": {"cell": {"a": 11.445, "b": 4.343, "c": 11.734}, "sites": [["Li", "4c", 0.2495, 0.25, 0.2097], ["Ba", "4c", 0.1816, 0.25, 0.4947], ["La", "4c", 0.0088, 0.25, 0.8212], ["S", "4c", 0.1115, 0.25, 0.0564], ["S", "4c", 0.2713, 0.25, 0.7934], ["S", "4c", 0.4513, 0.25, 0.153]], "relaxed_in": "r²SCAN", "starting_structure": "a guess, made by putting other elements into another crystal's structure, and relaxing or resizing it with learned potentials"}, "ground_state": {"method": "r²SCAN", "program": "our DFT code", "energy_above_hull_meV_per_atom": 0, "magnetic_order": "none"}, "notes_on_the_results": {"notes": ["Part of La 5d lies far down, among the s bands, which pull its lower mark down to −11.1 eV, and can pull its centre too, which comes out at −2.93 eV, so neither is given as a value.", "The highest energy at which Ba 5p holds most of the states is −11.71 eV, with no empty range between that and the next filled states.", "The remaining notes are on the crystal's structure and ground state.", "Learned potentials relaxed some other structures of this formula and put them higher, and DFT didn't calculate them, so one may still be lower."]}, "run_times": {"this_property": ["Our DFT code, r²SCAN single point with density of states, 2 runs (24 atoms, 54 k-points, 325-point k-mesh for the density of states): 37 to 96 s each on 16 vCPUs (Intel Xeon).", "Of these, the runs added for the analysis of the shells (methods run: r²SCAN) used 26 vCPU-minutes.", "Of these, the runs added for the analysis of the band edges (methods run: r²SCAN) used 9.9 vCPU-minutes.", "A calculation may also rest on runs that weren't added for it."]}}